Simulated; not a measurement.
{"formula": "(H3S)(BF4)", "space_group": "P-1", "property": "effective masses", "method": {"name": "r²SCAN+rVV10 without spin–orbit coupling or phonons, as the bare bands' conductivity masses, averaged over each edge's carriers at 300 K", "program": "The DFT code and BoltzTraP2 26.3.1"}, "notes": ["A carrier's mass is the harmonic mean over directions.", "The distance to the next band is the least at one k-point, among the states within 0.1 eV of the edge.", "Coordinates of k are in the reciprocal axes of the conventional cell.", "The remaining notes are on the crystal's structure and ground state.", "In a crystal of molecules, the gap in r²SCAN+rVV10 was typically 35 to 45% narrower than by G₀W₀ in our tests."], "caution": "Some of these results are doubtful; see the notes after them.", "values": {"electron_mass_mₑ": 2.3, "electron_masses_by_direction_mₑ": {"at 17° from a": 1.3, "at 10° from [11−1]": 2.1, "at 5° from [011]": 21}, "electron_density_of_states_mass_mₑ": 3.4, "effective_density_of_conduction_states_at_300_K_per_cm3": 1.6e+20, "conduction_bottom_at": "zone-boundary point k = (0, 0.5, 0)", "distance_to_the_next_conduction_band_eV": 0.24, "hole_mass_mₑ": 5.0, "hole_masses_by_direction_mₑ": {"at 19° from the normal to the ac plane": 4.2, "at 26° from a": 5.2, "at 17° from [10−1]": 5.9}, "hole_density_of_states_mass_mₑ": 6.6, "effective_density_of_valence_states_at_300_K_per_cm3": 4.3e+20, "valence_top_at": "near k = (0.06, 0.05, −0.34)", "distance_to_the_next_valence_band_eV": 0.01}, "structure": {"cell": {"a": 4.279, "b": 6.767, "c": 6.771, "alpha": 81.46, "beta": 83.48, "gamma": 84.69}, "sites": [["B", "2i", 0.0315, 0.2596, 0.2861], ["H", "2i", 0.15, 0.2079, 0.9074], ["H", "2i", 0.33, 0.1695, 0.623], ["H", "2i", 0.378, 0.4247, 0.7304], ["S", "2i", 0.429, 0.2247, 0.7909], ["F", "2i", 0.1078, 0.843, 0.8435], ["F", "2i", 0.1992, 0.4117, 0.1728], ["F", "2i", 0.2032, 0.657, 0.5812], ["F", "2i", 0.2354, 0.1226, 0.3967]], "relaxed_in": "r²SCAN+rVV10", "starting_structure": "a guess, made by putting other elements into another crystal's structure, and relaxing or resizing it with learned potentials"}, "ground_state": {"method": "r²SCAN+rVV10", "program": "dft", "energy_above_hull_meV_per_atom": 0, "magnetic_order": "none"}, "notes_on_the_results": {"notes": ["The remaining notes are on the crystal's structure and ground state.", "The crystal's relaxation began in space group P1 with 18 atoms in the primitive cell, and ended within 0.03 Å of the higher symmetry of space group P-1."], "on_the_method": {"known_error": "We have no test on crystals of molecules or on bands as narrow as its holes', whose masses depend strongly on the functional, and whose real carriers often hop as small polarons."}}, "run_times": {"this_property": ["r²SCAN+rVV10 single point with band energies, 5 runs (18 atoms, 54 k-points): from 9 s (bands at 146 k-points) to 23 s (bands at 320 k-points) on 16 vCPUs (Intel Xeon), summing to 66 s.", "r²SCAN+rVV10 single point with band energies (18 atoms, 54 k-points, bands at 1 k-point): 14 s on 4 vCPUs (Intel Xeon).", "BoltzTraP2, band interpolation and Boltzmann transport (18 atoms, 8 bands, 442 irreducible k-points): 10 s on 4 vCPUs (Intel Xeon).", "Together these used 19 vCPU-minutes."]}}